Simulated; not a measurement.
{"formula": "KTcF8", "space_group": "P4/nmm", "property": "band gap", "method": {"name": "HSE06, without phonons or spin–orbit coupling, but for the values that name the coupling", "program": "dft", "known_error": "We have no test on such crystals, and in our tests on other compounds of early transition metals HSE06 was usually wider than the measured gap, mostly an edge of absorption, by 0.4 to 1.0 eV."}, "structure": {"origin_choice": 2, "cell": {"a": 7.306, "c": 4.929}, "sites": [["K", "2a", 0.75, 0.25, 0], ["Tc", "2c", 0.25, 0.25, 0.3923], ["F", "8i", 0.25, 0.0309, 0.5949], ["F", "8j", 0.0962, 0.0962, 0.1795]], "relaxed_in": "r²SCAN", "starting_structure": "a guess, made by putting other elements into another crystal's structure, and relaxing or resizing it with learned potentials"}, "values": {"band_gap_eV": 2.54, "gap_type": "indirect", "valence_top_at": "Z", "conduction_bottom_at": "Γ", "least_direct_gap_eV": 2.59, "least_direct_gap_at": "Γ", "band_gap_with_spin_orbit_eV": 2.54}, "ground_state": {"method": "r²SCAN", "program": "dft", "energy_above_hull_meV_per_atom": 0, "band_gap_eV": 1.18, "magnetic_order": "none"}, "notes_on_the_results": {"notes": ["Spin–orbit coupling doesn't change the gap in r²SCAN on this structure, and so is taken not to change HSE06's."]}, "run_times": {"this_property": ["HSE06 single point with band energies (20 atoms, 54 k-points, bands at 4 k-points): 25 s on 16 vCPUs (AMD EPYC).", "r²SCAN+SOC single point with band energies (20 atoms, 48 k-points, with a search for the band edges over many further k-points): 8 s on 16 vCPUs (AMD EPYC).", "Together these used 8.8 vCPU-minutes.", "Of these, the runs added for a study of the band edges with spin–orbit coupling (methods run: r²SCAN+SOC) used 2.1 vCPU-minutes.", "A calculation may also rest on runs that weren't added for it."]}}